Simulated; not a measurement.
{"series": "added HX (4.7 per nm², or 1 for each (1×1) cell of the unreconstructed face), on hydroxylated rutile SnO₂(110), with 4.7 terminal OH and 4.7 bridging OH per nm²", "what_changes": "the halogen X", "about": "These values are gathered from the members' own records, and the series may have further members that aren't given here. A pair of members is compared in the methods that have both. The methods disagree on it if two put it in opposite orders, each by more than any stated margin, and it's otherwise too close to tell if one is within that margin. Signs are counted likewise. A percentage is null where the mean size is within the margin. Agreement between methods doesn't show that they're right.", "quantities": [{"quantity": "the mean energy of HX(g) → HX(surface, split or whole), in eV", "methods_and_checks": ["r²SCAN+rVV10, on the lowest structures that a search on learned potentials and DFT's relaxations found. A mean or a change counts from the starting surface. RPBE, rev-vdW-DF2 and HSE06 are single points on the r²SCAN+rVV10 structures and lattice, and of those only rev-vdW-DF2 has dispersion. The cell keeps the untreated lattice, so a modified layer can be strained. Energies have no zero-point, thermal or spin–orbit terms, and none is a barrier. These values haven't been checked against measurements."], "members": [{"member": "F", "note": "The added atoms lie on the surface, and break none of its back bonds. Still whole: 0 of the 6 HF. Formed, and still on the surface: 6 H₂O.", "r²SCAN+rVV10": -1.1, "RPBE": -0.77, "rev-vdW-DF2": -0.97, "HSE06": -0.96}, {"member": "Cl", "note": "The added atoms lie on the surface, and break none of its back bonds. Still whole: 0 of the 6 HCl. Formed, and still on the surface: 6 H₂O (2 bonded to an atom of the surface).", "r²SCAN+rVV10": -1.08, "RPBE": -0.6, "rev-vdW-DF2": -0.97, "HSE06": -0.9}], "agreement": {"margin": 0.03, "all methods": {"on_each_member's_sign": {"agree": 2, "disagree": 0}, "on_each_pair's_order": {"agree": 0, "disagree": 0, "too_close_to_tell": 1}}, "RPBE against r²SCAN+rVV10": {"on_each_member's_sign": {"agree": 2, "disagree": 0}, "on_each_pair's_order": {"agree": 0, "disagree": 0, "too_close_to_tell": 1}, "mean_difference": 0.405, "mean_absolute_difference_as_percent_of_the_mean_size": 37.2, "mean_absolute_difference_in_changes_between_members_as_percent_of_their_mean_size": null}, "rev-vdW-DF2 against r²SCAN+rVV10": {"on_each_member's_sign": {"agree": 2, "disagree": 0}, "on_each_pair's_order": {"agree": 0, "disagree": 0, "too_close_to_tell": 1}, "mean_difference": 0.12, "mean_absolute_difference_as_percent_of_the_mean_size": 11.0, "mean_absolute_difference_in_changes_between_members_as_percent_of_their_mean_size": null}, "HSE06 against r²SCAN+rVV10": {"on_each_member's_sign": {"agree": 2, "disagree": 0}, "on_each_pair's_order": {"agree": 0, "disagree": 0, "too_close_to_tell": 1}, "mean_difference": 0.16, "mean_absolute_difference_as_percent_of_the_mean_size": 14.7, "mean_absolute_difference_in_changes_between_members_as_percent_of_their_mean_size": null}}}, {"quantity": "the rise of the vacuum level over the slab's inside, in eV", "methods_and_checks": ["r²SCAN+rVV10, on the lowest structures that a search on learned potentials and DFT's relaxations found. A mean or a change counts from the starting surface. RPBE, rev-vdW-DF2 and HSE06 are single points on the r²SCAN+rVV10 structures and lattice, and of those only rev-vdW-DF2 has dispersion. The cell keeps the untreated lattice, so a modified layer can be strained. Energies have no zero-point, thermal or spin–orbit terms, and none is a barrier. These values haven't been checked against measurements."], "members": [{"member": "F", "r²SCAN+rVV10": -0.14, "RPBE": -0.13, "rev-vdW-DF2": -0.14, "HSE06": -0.1}, {"member": "Cl", "r²SCAN+rVV10": 0.65, "RPBE": 0.67, "rev-vdW-DF2": 0.6, "HSE06": 0.69}], "agreement": {"margin": 0.03, "all methods": {"on_each_member's_sign": {"agree": 2, "disagree": 0}, "on_each_pair's_order": {"agree": 1, "disagree": 0}}, "RPBE against r²SCAN+rVV10": {"on_each_member's_sign": {"agree": 2, "disagree": 0}, "on_each_pair's_order": {"agree": 1, "disagree": 0}, "mean_difference": 0.015, "mean_absolute_difference_as_percent_of_the_mean_size": 3.8, "mean_absolute_difference_in_changes_between_members_as_percent_of_their_mean_size": 1.3}, "rev-vdW-DF2 against r²SCAN+rVV10": {"on_each_member's_sign": {"agree": 2, "disagree": 0}, "on_each_pair's_order": {"agree": 1, "disagree": 0}, "mean_difference": -0.025, "mean_absolute_difference_as_percent_of_the_mean_size": 6.3, "mean_absolute_difference_in_changes_between_members_as_percent_of_their_mean_size": 6.3}, "HSE06 against r²SCAN+rVV10": {"on_each_member's_sign": {"agree": 2, "disagree": 0}, "on_each_pair's_order": {"agree": 1, "disagree": 0}, "mean_difference": 0.04, "mean_absolute_difference_as_percent_of_the_mean_size": 10.1, "mean_absolute_difference_in_changes_between_members_as_percent_of_their_mean_size": 0.0}}}, {"quantity": "the energy to take off H₂O(g), in eV", "methods_and_checks": ["r²SCAN+rVV10. Each value is one local removal from the lowest structure that a search found, with ligands from within 5 Å. What stays behind was only relaxed, so a value is an upper bound, and can jump by several eV between members with the atom that was within reach and how well its hole heals. All the methods share those structures, so their agreement doesn't make such a jump a trend in etching. None has been checked against a measurement. RPBE, rev-vdW-DF2 and HSE06 are single points on the r²SCAN+rVV10 structures and lattice, and of those only rev-vdW-DF2 has dispersion. The cell keeps the untreated lattice, so a modified layer can be strained. Energies have no zero-point, thermal or spin–orbit terms, and none is a barrier."], "members": [{"member": "F", "note": "Bonds cut: none. It had 2 of its 2 ligands already.", "r²SCAN+rVV10": 0.96, "RPBE": 0.61, "rev-vdW-DF2": 0.91, "HSE06": 0.78}, {"member": "Cl", "note": "Bonds cut: none. It had 2 of its 2 ligands already.", "r²SCAN+rVV10": 0.89, "RPBE": 0.49, "rev-vdW-DF2": 0.81, "HSE06": 0.74}], "agreement": {"margin": 0.03, "all methods": {"on_each_member's_sign": {"agree": 2, "disagree": 0}, "on_each_pair's_order": {"agree": 1, "disagree": 0}}, "RPBE against r²SCAN+rVV10": {"on_each_member's_sign": {"agree": 2, "disagree": 0}, "on_each_pair's_order": {"agree": 1, "disagree": 0}, "mean_difference": -0.375, "mean_absolute_difference_as_percent_of_the_mean_size": 40.5, "mean_absolute_difference_in_changes_between_members_as_percent_of_their_mean_size": 71.4}, "rev-vdW-DF2 against r²SCAN+rVV10": {"on_each_member's_sign": {"agree": 2, "disagree": 0}, "on_each_pair's_order": {"agree": 1, "disagree": 0}, "mean_difference": -0.065, "mean_absolute_difference_as_percent_of_the_mean_size": 7.0, "mean_absolute_difference_in_changes_between_members_as_percent_of_their_mean_size": 42.9}, "HSE06 against r²SCAN+rVV10": {"on_each_member's_sign": {"agree": 2, "disagree": 0}, "on_each_pair's_order": {"agree": 1, "disagree": 0}, "mean_difference": -0.165, "mean_absolute_difference_as_percent_of_the_mean_size": 17.8, "mean_absolute_difference_in_changes_between_members_as_percent_of_their_mean_size": 42.9}}}]}